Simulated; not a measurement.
{"reaction": "ReF6 + SiF2 → Re(SiF3)F5", "what": "Insertion in the gas: SiF2 inserts into the Re–F bond.", "about": "One reaction of two uncharged molecules in the gas. The first is a precursor for atomic layer or chemical vapour deposition, a fragment of one or the product of its earlier exchanges, and the other a co-reactant, etchant, by-product or radical that it may meet. Such reactions run where doses overlap, and are only analogues of those on a surface. The reaction was listed by rule, so the same pair may react faster in another way, and its molecules may never have been made. Each is taken as a monomer, though some, such as BH3 and many of Al's, dimerise. Formulas show which atoms are joined, and no multiple bonds.", "method": {"program": "PySCF 2.15.1, in Gaussian basis sets with density fitting. Elements beyond Kr have scalar-relativistic core potentials, and lighter ones no relativity.", "search": "The learned potential OrbMol-v2 searched each molecule's shapes, conformers and spins. It sought the path from random guesses with the bonds half made, and by drawing the free molecules together, and followed each saddle down on both sides. Isomers of one complex are taken to interconvert freely.", "structures": "The lowest few forms of each molecule and the lowest path's saddles were relaxed in ωB97X-D3(BJ), in def2-TZVP with def2-SVP on C and H. So were that path's intermediates, and the reactants' complex and the deepest one where the potential binds them by over 34 kJ/mol, in one whole spin. That functional also gave the harmonic vibrations (by finite differences), the dipoles, the Mayer bond orders and the Hirshfeld charges, whose free atoms are spherical, spin-restricted Hartree–Fock ones."}, "no_result": "No minimum was found in which Re(SiF3)F5 stays as it's written. In ωB97X-D3(BJ) the lowest of its 2 starts relaxed to a form in which a new F–Si bond has formed and a ligand has left the Re. So no path was sought.", "run_times": ["search over shapes, conformers and spins, with the learned potential OrbMol-v2, 3 runs (3 to 10 atoms): 10 to 38 s each on 4 vCPUs (AMD EPYC, Intel Xeon).", "ωB97X-D3(BJ) relaxations and vibrations, and single points in four functionals, in PySCF, 2 runs (7 to 10 atoms): 1,060 to 1,198 s each on 16 vCPUs (AMD EPYC).", "ωB97X-D3(BJ) relaxations and vibrations, and single points in four functionals, in PySCF (3 atoms): 40 s on 4 vCPUs (AMD EPYC)."]}